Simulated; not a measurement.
{"solid": "Ti2C", "about": "A crystal that was tested as a rival to conductors in their atomic layer deposition. It may be unstable, or no solid at these temperatures. It was relaxed from a database's structure, with no shaking. No other forms were searched, so this needn't be the lowest or the usual one.", "method": "Plane-wave PAW DFT, with no Hubbard U or spin–orbit coupling. rev-vdW-DF2 made the structures, and the other functionals are single points on those. Each energy had a search for lower electronic states, and is extrapolated to no smearing. optB88-vdW is close kin to rev-vdW-DF2, so their agreement shows little, and RPBE has no dispersion, which leaves layered and molecular crystals strained or unbound. Every functional's thermal terms come from rev-vdW-DF2's harmonic phonons (by phonopy), at a fixed volume, with no electronic, magnetic or configurational entropy. Melting, sublimation and other changes of phase are ignored.", "lab_check": "This sort of solid hasn't been checked against measurements here.", "formation_in_eV_an_atom": {"from": "solid Ti and graphite", "static_energy": {"rev-vdW-DF2": -0.703, "r²SCAN+rVV10": -0.772, "optB88-vdW": -0.697, "RPBE": -0.651}, "agreement_on_that": "The methods agree on the sign, and range over 0.12 eV an atom, or 17% of their mean.", "enthalpy_at_298_K": {"rev-vdW-DF2": -0.718, "r²SCAN+rVV10": -0.787, "optB88-vdW": -0.711, "RPBE": -0.666}, "free_energy_at_200_°C": {"rev-vdW-DF2": -0.692, "r²SCAN+rVV10": -0.761, "optB88-vdW": -0.686, "RPBE": -0.64}, "free_energy_at_300_°C": {"rev-vdW-DF2": -0.687, "r²SCAN+rVV10": -0.756, "optB88-vdW": -0.681, "RPBE": -0.635}, "free_energy_at_400_°C": {"rev-vdW-DF2": -0.683, "r²SCAN+rVV10": -0.751, "optB88-vdW": -0.676, "RPBE": -0.631}}, "in_rev-vdW-DF2": {"space_group": "Fd-3m (227)", "volume_in_Å³_an_atom": 13.21, "shortest_distances_in_Å": {"C–C": 3.037, "C–Ti": 2.1, "Ti–Ti": 2.9}, "structure": {"cell": {"a_Å": 6.075, "b_Å": 6.075, "c_Å": 6.075, "alpha": 60.0, "beta": 60.0, "gamma": 60.0}, "fractional_positions": "Ti 0.3580 0.8807 0.8807; Ti 0.8807 0.8807 0.8807; Ti 0.8807 0.8807 0.3580; Ti 0.3693 0.8920 0.3693; Ti 0.3693 0.3693 0.3693; Ti 0.8920 0.3693 0.3693; Ti 0.3693 0.3693 0.8920; Ti 0.8807 0.3580 0.8807; C 0.1250 0.1250 0.1250; C 0.6250 0.1250 0.1250; C 0.1250 0.1250 0.6250; C 0.1250 0.6250 0.1250"}, "phonons": {"atoms_in_the_supercell": 48, "highest_in_cm⁻¹_with_no_LO–TO_splitting": 712, "zero_point_energy_in_eV_an_atom": 0.07, "entropy_at_298_K_in_J/K_a_mole_of_formula_units": 50.9}}, "run_times": ["rev-vdW-DF2 relaxation of a crystal (12 atoms): 7 s on 16 vCPUs (AMD EPYC).", "rev-vdW-DF2 single point, with a search for lower electronic states (12 atoms): 17 s on 16 vCPUs (AMD EPYC).", "r²SCAN+rVV10 single point, with a search for lower electronic states (12 atoms): 50 s on 16 vCPUs (AMD EPYC).", "optB88-vdW single point, with a search for lower electronic states (12 atoms): 17 s on 16 vCPUs (AMD EPYC).", "RPBE single point, with a search for lower electronic states (12 atoms): 14 s on 16 vCPUs (AMD EPYC).", "rev-vdW-DF2 forces for phonopy's finite displacements, in the DFT code (48 atoms): 74 s on 16 vCPUs (AMD EPYC)."]}